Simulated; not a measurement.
{"series": "Reactions of RuO4, by its Ru–O, at models of a dielectric's sites", "what_changes": "the site", "about": "These values are gathered from the members' own records, and the series may have further members that aren't given here. A pair of members is compared in the methods that have both. The methods disagree on it if two put it in opposite orders, each by more than any stated margin, and it's otherwise too close to tell if one is within that margin. Signs are counted likewise. A percentage is null where the mean size is within the margin. Agreement between methods doesn't show that they're right.", "quantities": [{"quantity": "the reaction's enthalpy at 298 K, in kJ/mol", "methods_and_checks": ["Single points in def2-TZVPD in PySCF, on ωB97X-D3(BJ) structures (or in a few cases ωB97X-V's) that the learned potential OrbMol-v2 proposed, with harmonic thermal terms. Each is one reaction of free molecules in the gas, which was listed by rule, and the pair may react faster in another way. Against measurements on small molecules, ωB97M-V missed three of our five marks. Its reaction enthalpies are off by 7 kJ/mol on average (8%) in 27 cases with no transition metal, which passed, and by 20 (24%) in 14 with one, which missed. Its 16 rates of abstraction are off threefold on average, which passed. Its 12 other rates are off twentyfold, and their changes between like cases by 106%, which missed. The worst are its only two of transition metals: Ti(NMe2)4 with NH3 is ten million times too slow, for no known reason, and Fe(CO)4 with H2, which changes spin, 20,000 times too fast. Its 20 activation energies are off by 7 kJ/mol (42%), which missed. In that order CCSD(T), which lacks that Ti case, is off by 6%, 16%, elevenfold, eightfold and 21%. Four more cases have no calculated rate. Nearly all the rates are of silanes and germanes, and none is of Mo, W, Ru, Rh or Ir, nor of an exchange between centres, a silylation, an addition to an oxo or a transfer of O. The second reactant is a small molecule that stands for one site of a surface, and its other groups only cap the bonds that would go on into the solid. It's free in the gas, so it lacks the solid's stiffness, crowding and neighbouring sites, and a cap that bends round and binds can set a value or a trend. Each molecule is taken as a monomer, though some dimerise, as many of Al's do. No site's model was checked against a measurement on a surface. So a small difference between two sites may be chance."], "members": [{"member": "a K centre, which is a threefold Si with an unpaired electron (silicon nitride, as Si(NH2)3): RuO4 + Si(NH2)3 → RuO3 + Si(O)(NH2)3", "note": "The pair has a bound form at -423 kJ/mol in ωB97M-V, far under both the free reactants and the products. Unless only a cap holds that, the molecule may stay on the site instead, or react in another way. Its own record has other doubts.", "ωB97M-V": -193.8, "PW6B95-D3(BJ)": -149.2, "PBE0-D3(BJ)": -123.2, "r²SCAN-D4": -62.9}, {"member": "a chloride (silica, as SiCl(OSiH3)3), at its Si–Cl: RuO4 + SiCl(OSiH3)3 → RuO3(OSi(OSiH3)3)Cl", "note": "Its own record has doubts.", "ωB97M-V": 77.7, "PW6B95-D3(BJ)": 76.1, "PBE0-D3(BJ)": 82.1, "r²SCAN-D4": 75.5}, {"member": "a fluoride (silica, as SiF(OSiH3)3), at its Si–F: RuO4 + SiF(OSiH3)3 → RuO3(OSi(OSiH3)3)F", "note": "Its own record has doubts.", "ωB97M-V": 138.7, "PW6B95-D3(BJ)": 141.5, "PBE0-D3(BJ)": 142.4, "r²SCAN-D4": 130.8}, {"member": "a geminal silanol (silica, as Si(OH)2(OSiH3)2), at its H–OSi(OH)(OSiH3)2: RuO4 + Si(OH)2(OSiH3)2 → RuO3(OSi(OH)(OSiH3)2)(OH)", "note": "Its own record has doubts.", "ωB97M-V": 102.0, "PW6B95-D3(BJ)": 95.8, "PBE0-D3(BJ)": 98.6, "r²SCAN-D4": 84.9}, {"member": "a hydride (silica, as SiH(OSiH3)3), at its H–Si(OSiH3)3: RuO4 + SiH(OSiH3)3 → RuO2(OSi(OSiH3)3)(OH)", "ωB97M-V": -399.6, "PW6B95-D3(BJ)": -359.1, "PBE0-D3(BJ)": -345.0, "r²SCAN-D4": -275.1}, {"member": "a hydride (silica, as SiH(OSiH3)3), at its Si–H: RuO4 + SiH(OSiH3)3 → RuH(O)3(OSi(OSiH3)3)", "note": "Its own record has doubts.", "ωB97M-V": -61.2, "PW6B95-D3(BJ)": -50.4, "PBE0-D3(BJ)": -48.5, "r²SCAN-D4": -37.5}, {"member": "a hydroperoxide (silica, as Si(OOH)(OSiH3)3), at its H–OOSi(OSiH3)3: RuO4 + Si(OOH)(OSiH3)3 → RuO3(OOSi(OSiH3)3)(OH)", "note": "Its own record has doubts.", "ωB97M-V": 74.1, "PW6B95-D3(BJ)": 60.0, "PBE0-D3(BJ)": 60.4, "r²SCAN-D4": 38.2}, {"member": "a lone silanol (silica, as Si(OH)(OSiH3)3), at its H–OSi(OSiH3)3: RuO4 + Si(OH)(OSiH3)3 → RuO3(OSi(OSiH3)3)(OH)", "note": "Its own record has doubts.", "ωB97M-V": 95.5, "PW6B95-D3(BJ)": 87.4, "PBE0-D3(BJ)": 93.4, "r²SCAN-D4": 80.6}, {"member": "a lone silanol, in its smallest model (silica, as SiH3OH), at its H–OSiH3: RuO4 + SiH3OH → RuO3(OSiH3)(OH)", "note": "Its own record has doubts.", "ωB97M-V": 95.6, "PW6B95-D3(BJ)": 87.4, "PBE0-D3(BJ)": 89.1, "r²SCAN-D4": 73.6}, {"member": "a methoxy group (silica, as Si(OCH3)(OSiH3)3), at its Si–OCH3: RuO4 + Si(OCH3)(OSiH3)3 → RuO3(OSi(OSiH3)3)(CH3O)", "note": "Its own record has doubts.", "ωB97M-V": 86.7, "PW6B95-D3(BJ)": 77.4, "PBE0-D3(BJ)": 78.5, "r²SCAN-D4": 60.5}, {"member": "a methyl (a low-k SiOCH, as Si(CH3)(OSiH3)3), at its Si–CH3: RuO4 + Si(CH3)(OSiH3)3 → RuO3(OSi(OSiH3)3)(CH3)", "note": "Its own record has doubts.", "ωB97M-V": -29.6, "PW6B95-D3(BJ)": -27.6, "PBE0-D3(BJ)": -15.1, "r²SCAN-D4": -10.7}, {"member": "a pair of neighbouring silanols (silica, as HOSiH2OSiH2OH), at its H–OSiH2OSiH2OH: RuO4 + HOSiH2OSiH2OH → RuO3(OSiH2OSiH2OH)(OH)", "note": "In the product the new group has bent back and binds the metal again (Ru–O 2.79 Å, order 0.14), which lowers its enthalpy and entropy. A surface may not allow that, unless it's by a neighbouring group of the site itself. Its own record has other doubts.", "ωB97M-V": 86.3, "PW6B95-D3(BJ)": 80.3, "PBE0-D3(BJ)": 85.3, "r²SCAN-D4": 68.3}, {"member": "a silanol beside a fluoride (silica, as SiF(OH)(OSiH3)2), at its H–OSiF(OSiH3)2: RuO4 + SiF(OH)(OSiH3)2 → RuO3(OSiF(OSiH3)2)(OH)", "note": "Its own record has doubts.", "ωB97M-V": 100.4, "PW6B95-D3(BJ)": 96.6, "PBE0-D3(BJ)": 99.5, "r²SCAN-D4": 86.5}, {"member": "a silanol beside a methyl (a low-k SiOCH, as Si(OH)(CH3)(OSiH3)2), at its H–OSi(CH3)(OSiH3)2: RuO4 + Si(OH)(CH3)(OSiH3)2 → RuO3(OSi(CH3)(OSiH3)2)(OH)", "note": "Its own record has doubts.", "ωB97M-V": 96.4, "PW6B95-D3(BJ)": 87.2, "PBE0-D3(BJ)": 92.8, "r²SCAN-D4": 79.7}, {"member": "a silanol on nitride (silicon nitride, as Si(OH)(NH2)3), at its H–OSi(NH2)3: RuO4 + Si(OH)(NH2)3 → RuO3(OSi(NH2)3)(OH)", "note": "Its own record has doubts.", "ωB97M-V": 94.1, "PW6B95-D3(BJ)": 88.1, "PBE0-D3(BJ)": 86.0, "r²SCAN-D4": 71.0}, {"member": "a silazane ring of two Si (silicon nitride, as cyclo[NHSiH2NHSiH2]), at its H–cyclo[NSiH2NHSiH2]: RuO4 + cyclo[NHSiH2NHSiH2] → RuO3(cyclo[NSiH2NHSiH2])(OH)", "note": "Its own record has doubts.", "ωB97M-V": 101.7, "PW6B95-D3(BJ)": 92.2, "PBE0-D3(BJ)": 92.0, "r²SCAN-D4": 85.8}, {"member": "an E′ centre, which is a threefold Si with an unpaired electron (silica, as Si(OSiH3)3): RuO4 + Si(OSiH3)3 → RuO3 + Si(O)(OSiH3)3", "note": "The pair has a bound form at -428 kJ/mol in ωB97M-V, far under both the free reactants and the products. Unless only a cap holds that, the molecule may stay on the site instead, or react in another way. Its own record has other doubts.", "ωB97M-V": -184.4, "PW6B95-D3(BJ)": -136.7, "PBE0-D3(BJ)": -112.5, "r²SCAN-D4": -46.0}, {"member": "an amino group (silicon nitride, as Si(NH2)4), at its H–NHSi(NH2)3: RuO4 + Si(NH2)4 → RuO3(NHSi(NH2)3)(OH)", "note": "Its own record has doubts.", "ωB97M-V": 88.0, "PW6B95-D3(BJ)": 78.1, "PBE0-D3(BJ)": 78.8, "r²SCAN-D4": 72.2}, {"member": "an amino group on oxide (silicon oxynitride, as Si(NH2)(OSiH3)3), at its H–NHSi(OSiH3)3: RuO4 + Si(NH2)(OSiH3)3 → RuO3(NHSi(OSiH3)3)(OH)", "note": "Its own record has doubts.", "ωB97M-V": 101.5, "PW6B95-D3(BJ)": 86.4, "PBE0-D3(BJ)": 91.4, "r²SCAN-D4": 84.3}, {"member": "an amino group on oxide (silicon oxynitride, as Si(NH2)(OSiH3)3), at its Si–NH2: RuO4 + Si(NH2)(OSiH3)3 → RuO3(OSi(OSiH3)3)(NH2)", "note": "Its own record has doubts.", "ωB97M-V": 35.6, "PW6B95-D3(BJ)": 27.1, "PBE0-D3(BJ)": 36.2, "r²SCAN-D4": 28.7}, {"member": "an imide bridge (silicon nitride, as SiH3NHSiH3), at its H–N(SiH3)2: RuO4 + SiH3NHSiH3 → RuO3(N(SiH3)2)(OH)", "note": "Its own record has doubts.", "ωB97M-V": 111.2, "PW6B95-D3(BJ)": 97.5, "PBE0-D3(BJ)": 100.3, "r²SCAN-D4": 89.7}, {"member": "an oxygen vacancy, which is an Si–Si bond (silica, as Si(OH)3(Si(OH)3)), at its Si–Si(OH)3: RuO4 + Si(OH)3(Si(OH)3) → RuO2(OSi(OH)3)2", "ωB97M-V": -546.4, "PW6B95-D3(BJ)": -496.0, "PBE0-D3(BJ)": -470.3, "r²SCAN-D4": -410.3}, {"member": "boron's hydroxyl (silica, as B(OH)(OSiH3)2), at its H–OB(OSiH3)2: RuO4 + B(OH)(OSiH3)2 → RuO3(OB(OSiH3)2)(OH)", "note": "Its own record has doubts.", "ωB97M-V": 112.9, "PW6B95-D3(BJ)": 110.7, "PBE0-D3(BJ)": 110.3, "r²SCAN-D4": 95.4}], "agreement": {"margin": 4.0, "all methods": {"on_each_member's_sign": {"agree": 23, "disagree": 0}, "on_each_pair's_order": {"agree": 216, "disagree": 3, "too_close_to_tell": 34}}, "PW6B95-D3(BJ) against ωB97M-V": {"on_each_member's_sign": {"agree": 23, "disagree": 0}, "on_each_pair's_order": {"agree": 227, "disagree": 0, "too_close_to_tell": 26}, "mean_difference": 2.93, "mean_absolute_difference_as_percent_of_the_mean_size": 11.0, "mean_absolute_difference_in_changes_between_members_as_percent_of_their_mean_size": 12.9}, "PBE0-D3(BJ) against ωB97M-V": {"on_each_member's_sign": {"agree": 23, "disagree": 0}, "on_each_pair's_order": {"agree": 221, "disagree": 0, "too_close_to_tell": 32}, "mean_difference": 9.53, "mean_absolute_difference_as_percent_of_the_mean_size": 13.2, "mean_absolute_difference_in_changes_between_members_as_percent_of_their_mean_size": 17.3}, "r²SCAN-D4 against ωB97M-V": {"on_each_member's_sign": {"agree": 23, "disagree": 0}, "on_each_pair's_order": {"agree": 224, "disagree": 3, "too_close_to_tell": 26}, "mean_difference": 12.2, "mean_absolute_difference_as_percent_of_the_mean_size": 28.7, "mean_absolute_difference_in_changes_between_members_as_percent_of_their_mean_size": 33.7}}}, {"quantity": "the enthalpy of the fastest path's highest saddle over the free reactants at 298 K, in kJ/mol", "methods_and_checks": ["Single points in def2-TZVPD in PySCF, on ωB97X-D3(BJ) structures (or in a few cases ωB97X-V's) that the learned potential OrbMol-v2 proposed, with harmonic thermal terms. Each is one reaction of free molecules in the gas, which was listed by rule, and the pair may react faster in another way. Against measurements on small molecules, ωB97M-V missed three of our five marks. Its reaction enthalpies are off by 7 kJ/mol on average (8%) in 27 cases with no transition metal, which passed, and by 20 (24%) in 14 with one, which missed. Its 16 rates of abstraction are off threefold on average, which passed. Its 12 other rates are off twentyfold, and their changes between like cases by 106%, which missed. The worst are its only two of transition metals: Ti(NMe2)4 with NH3 is ten million times too slow, for no known reason, and Fe(CO)4 with H2, which changes spin, 20,000 times too fast. Its 20 activation energies are off by 7 kJ/mol (42%), which missed. In that order CCSD(T), which lacks that Ti case, is off by 6%, 16%, elevenfold, eightfold and 21%. Four more cases have no calculated rate. Nearly all the rates are of silanes and germanes, and none is of Mo, W, Ru, Rh or Ir, nor of an exchange between centres, a silylation, an addition to an oxo or a transfer of O. The second reactant is a small molecule that stands for one site of a surface, and its other groups only cap the bonds that would go on into the solid. It's free in the gas, so it lacks the solid's stiffness, crowding and neighbouring sites, and a cap that bends round and binds can set a value or a trend. Each molecule is taken as a monomer, though some dimerise, as many of Al's do. No site's model was checked against a measurement on a surface. So a small difference between two sites may be chance."], "members": [{"member": "a K centre, which is a threefold Si with an unpaired electron (silicon nitride, as Si(NH2)3): RuO4 + Si(NH2)3 → RuO3 + Si(O)(NH2)3", "note": "Its path has no saddle, so no barrier was found beyond the reaction's own enthalpy. Its own record has doubts."}, {"member": "a chloride (silica, as SiCl(OSiH3)3), at its Si–Cl: RuO4 + SiCl(OSiH3)3 → RuO3(OSi(OSiH3)3)Cl", "note": "Its own record has doubts.", "ωB97M-V": 126.8, "PW6B95-D3(BJ)": 115.4, "PBE0-D3(BJ)": 124.0, "r²SCAN-D4": 115.5}, {"member": "a fluoride (silica, as SiF(OSiH3)3), at its Si–F: RuO4 + SiF(OSiH3)3 → RuO3(OSi(OSiH3)3)F", "note": "Its own record has doubts.", "ωB97M-V": 127.8, "PW6B95-D3(BJ)": 127.5, "PBE0-D3(BJ)": 132.7, "r²SCAN-D4": 116.7}, {"member": "a geminal silanol (silica, as Si(OH)2(OSiH3)2), at its H–OSi(OH)(OSiH3)2: RuO4 + Si(OH)2(OSiH3)2 → RuO3(OSi(OH)(OSiH3)2)(OH)", "note": "Its own record has doubts.", "ωB97M-V": 118.4, "PW6B95-D3(BJ)": 115.9, "PBE0-D3(BJ)": 110.7, "r²SCAN-D4": 96.7}, {"member": "a hydride (silica, as SiH(OSiH3)3), at its H–Si(OSiH3)3: RuO4 + SiH(OSiH3)3 → RuO2(OSi(OSiH3)3)(OH)", "ωB97M-V": 32.0, "PW6B95-D3(BJ)": 26.1, "PBE0-D3(BJ)": 22.2, "r²SCAN-D4": 21.7}, {"member": "a hydride (silica, as SiH(OSiH3)3), at its Si–H: RuO4 + SiH(OSiH3)3 → RuH(O)3(OSi(OSiH3)3)", "note": "Its own record has doubts.", "ωB97M-V": 129.3, "PW6B95-D3(BJ)": 117.8, "PBE0-D3(BJ)": 116.4, "r²SCAN-D4": 108.5}, {"member": "a hydroperoxide (silica, as Si(OOH)(OSiH3)3), at its H–OOSi(OSiH3)3: RuO4 + Si(OOH)(OSiH3)3 → RuO3(OOSi(OSiH3)3)(OH)", "note": "Its own record has doubts.", "ωB97M-V": 99.9, "PW6B95-D3(BJ)": 89.2, "PBE0-D3(BJ)": 85.0, "r²SCAN-D4": 63.1}, {"member": "a lone silanol (silica, as Si(OH)(OSiH3)3), at its H–OSi(OSiH3)3: RuO4 + Si(OH)(OSiH3)3 → RuO3(OSi(OSiH3)3)(OH)", "note": "Its own record has doubts.", "ωB97M-V": 115.6, "PW6B95-D3(BJ)": 113.0, "PBE0-D3(BJ)": 107.8, "r²SCAN-D4": 95.0}, {"member": "a lone silanol, in its smallest model (silica, as SiH3OH), at its H–OSiH3: RuO4 + SiH3OH → RuO3(OSiH3)(OH)", "note": "Its own record has doubts.", "ωB97M-V": 119.1, "PW6B95-D3(BJ)": 115.6, "PBE0-D3(BJ)": 110.4, "r²SCAN-D4": 95.5}, {"member": "a methyl (a low-k SiOCH, as Si(CH3)(OSiH3)3), at its Si–CH3: RuO4 + Si(CH3)(OSiH3)3 → RuO3(OSi(OSiH3)3)(CH3)", "note": "Its own record has doubts.", "ωB97M-V": 232.7, "PW6B95-D3(BJ)": 222.0, "PBE0-D3(BJ)": 226.4, "r²SCAN-D4": 213.3}, {"member": "a pair of neighbouring silanols (silica, as HOSiH2OSiH2OH), at its H–OSiH2OSiH2OH, by way of its other OH: RuO4 + HOSiH2OSiH2OH → RuO3(OSiH2OSiH2OH)(OH)", "note": "Only paths on which the neighbouring OH passes the proton on were sought here, and the direct one may be lower. Its own record has other doubts.", "ωB97M-V": 126.3, "PW6B95-D3(BJ)": 125.2, "PBE0-D3(BJ)": 113.1, "r²SCAN-D4": 96.6}, {"member": "a pair of neighbouring silanols (silica, as HOSiH2OSiH2OH), at its H–OSiH2OSiH2OH: RuO4 + HOSiH2OSiH2OH → RuO3(OSiH2OSiH2OH)(OH)", "note": "The proton passes straight from the first OH. Its own record has other doubts.", "ωB97M-V": 110.4, "PW6B95-D3(BJ)": 104.8, "PBE0-D3(BJ)": 103.5, "r²SCAN-D4": 86.4}, {"member": "a silanol beside a fluoride (silica, as SiF(OH)(OSiH3)2), at its H–OSiF(OSiH3)2: RuO4 + SiF(OH)(OSiH3)2 → RuO3(OSiF(OSiH3)2)(OH)", "note": "Its own record has doubts.", "ωB97M-V": 116.0, "PW6B95-D3(BJ)": 114.6, "PBE0-D3(BJ)": 109.5, "r²SCAN-D4": 95.3}, {"member": "a silanol beside a methyl (a low-k SiOCH, as Si(OH)(CH3)(OSiH3)2), at its H–OSi(CH3)(OSiH3)2: RuO4 + Si(OH)(CH3)(OSiH3)2 → RuO3(OSi(CH3)(OSiH3)2)(OH)", "note": "Its own record has doubts.", "ωB97M-V": 117.1, "PW6B95-D3(BJ)": 114.1, "PBE0-D3(BJ)": 108.9, "r²SCAN-D4": 95.6}, {"member": "a silanol on nitride (silicon nitride, as Si(OH)(NH2)3), at its H–OSi(NH2)3: RuO4 + Si(OH)(NH2)3 → RuO3(OSi(NH2)3)(OH)", "note": "Its own record has doubts.", "ωB97M-V": 116.5, "PW6B95-D3(BJ)": 111.5, "PBE0-D3(BJ)": 107.1, "r²SCAN-D4": 90.5}, {"member": "a silazane ring of two Si (silicon nitride, as cyclo[NHSiH2NHSiH2]), at its H–cyclo[NSiH2NHSiH2]: RuO4 + cyclo[NHSiH2NHSiH2] → RuO3(cyclo[NSiH2NHSiH2])(OH)", "note": "Its own record has doubts.", "ωB97M-V": 138.4, "PW6B95-D3(BJ)": 131.3, "PBE0-D3(BJ)": 122.4, "r²SCAN-D4": 110.9}, {"member": "an amino group (silicon nitride, as Si(NH2)4), at its H–NHSi(NH2)3: RuO4 + Si(NH2)4 → RuO3(NHSi(NH2)3)(OH)", "note": "Its own record has doubts.", "ωB97M-V": 130.1, "PW6B95-D3(BJ)": 123.2, "PBE0-D3(BJ)": 116.1, "r²SCAN-D4": 102.3}, {"member": "an amino group on oxide (silicon oxynitride, as Si(NH2)(OSiH3)3), at its H–NHSi(OSiH3)3: RuO4 + Si(NH2)(OSiH3)3 → RuO3(NHSi(OSiH3)3)(OH)", "note": "Its own record has doubts.", "ωB97M-V": 129.6, "PW6B95-D3(BJ)": 121.1, "PBE0-D3(BJ)": 115.8, "r²SCAN-D4": 102.6}, {"member": "an amino group on oxide (silicon oxynitride, as Si(NH2)(OSiH3)3), at its Si–NH2: RuO4 + Si(NH2)(OSiH3)3 → RuO3(OSi(OSiH3)3)(NH2)", "note": "Its own record has doubts.", "ωB97M-V": 74.7, "PW6B95-D3(BJ)": 67.8, "PBE0-D3(BJ)": 70.9, "r²SCAN-D4": 65.3}, {"member": "an imide bridge (silicon nitride, as SiH3NHSiH3), at its H–N(SiH3)2: RuO4 + SiH3NHSiH3 → RuO3(N(SiH3)2)(OH)", "note": "Its own record has doubts.", "ωB97M-V": 135.2, "PW6B95-D3(BJ)": 125.4, "PBE0-D3(BJ)": 118.8, "r²SCAN-D4": 104.6}, {"member": "boron's hydroxyl (silica, as B(OH)(OSiH3)2), at its H–OB(OSiH3)2: RuO4 + B(OH)(OSiH3)2 → RuO3(OB(OSiH3)2)(OH)", "note": "Its own record has doubts.", "ωB97M-V": 125.6, "PW6B95-D3(BJ)": 123.8, "PBE0-D3(BJ)": 118.0, "r²SCAN-D4": 102.8}], "agreement": {"margin": 4.0, "all methods": {"on_each_member's_sign": {"agree": 20, "disagree": 0}, "on_each_pair's_order": {"agree": 126, "disagree": 12, "too_close_to_tell": 52}}, "PW6B95-D3(BJ) against ωB97M-V": {"on_each_member's_sign": {"agree": 20, "disagree": 0}, "on_each_pair's_order": {"agree": 138, "disagree": 0, "too_close_to_tell": 52}, "mean_difference": -5.81, "mean_absolute_difference_as_percent_of_the_mean_size": 4.8, "mean_absolute_difference_in_changes_between_members_as_percent_of_their_mean_size": 13.5}, "PBE0-D3(BJ) against ωB97M-V": {"on_each_member's_sign": {"agree": 20, "disagree": 0}, "on_each_pair's_order": {"agree": 141, "disagree": 3, "too_close_to_tell": 46}, "mean_difference": -9.09, "mean_absolute_difference_as_percent_of_the_mean_size": 7.9, "mean_absolute_difference_in_changes_between_members_as_percent_of_their_mean_size": 17.8}, "r²SCAN-D4 against ωB97M-V": {"on_each_member's_sign": {"agree": 20, "disagree": 0}, "on_each_pair's_order": {"agree": 138, "disagree": 4, "too_close_to_tell": 48}, "mean_difference": -22.1, "mean_absolute_difference_as_percent_of_the_mean_size": 18.3, "mean_absolute_difference_in_changes_between_members_as_percent_of_their_mean_size": 25.6}}}]}